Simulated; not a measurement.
{"title": "Ordered monolayers of R–SH (R = butyl) on bare Pd(111)", "method": "Plane-wave PAW DFT in VASP 6.6.1, at 0 K with no vibrations. rev-vdW-DF2 relaxed the structures, and r²SCAN+rVV10, optB88-vdW and BEEF-vdW are single points on those. The three vdW-DFs use VASP's recommended PAW datasets at 500 eV, and r²SCAN+rVV10 harder ones at 600 eV. The single points have real-space projectors, a dipole correction and on a metal a finer mesh of k-points than the relaxations. Smearing is Gaussian, of 0.15 eV on a metal and otherwise 0.03, and energies are extrapolated to none. At each density, rigid molecules with extended chains were packed from random starts, the learned potential PET-MAD-S with D3 relaxed and varied the best of those, and DFT relaxed the lowest few. The free molecule is the lowest of up to four conformers, with its chain extended.", "known_errors": "This kind of calculation missed our marks against measured monolayers, each of which was compared at its measured density, or else at the one with the lowest energy per molecule. For 33 layers the change of work function was off by 0.5 to 0.6 eV (69 to 87%, by the functional), mostly too negative, which is about as poor as guessing one value. Only 8 of those were measured from a clean face, and there rev-vdW-DF2 was off by 0.4 eV (56%). The tilts of 22 were off by 23° (109%), mostly too large. The thicknesses of 13 were off by 18%, and the densities of 18 by 19%, both mostly too small. The energies are unchecked. A second, harder search of 55 random layers found a packing over 0.1 eV lower for 3 of them, by up to 0.3 eV (16%). It moved their changes of work function, which depend strongly on the packing, by about 0.14 eV (12%) on average, and by up to 1.6 eV. Finer k-points moved 16 layers' energies by at most 0.02 eV (0.3% on average). The layer is a perfect crystal with at most three molecules in its cell, on a flat face. So small a cell can space the heads unevenly, which overstates a layer's crowding. A real layer has disordered chains, domains and pinholes, and may rebuild the face, as thiolates do on Cu, Ag and Au by binding adatoms. The search started from the stated form of the head, with acidic protons free to move, so another form may be lower. No barrier to forming the layer, or to its falling apart, was calculated. The energies leave out the entropy that a gas loses on binding, and any solvent, so they don't by themselves say which density forms. ", "face": {"name": "bare Pd(111)", "made": "The slab was cut from the bulk crystal, with 4 atomic layers. The lowest 2 are held at the bulk's places. It keeps the lattice constants of r²SCAN+rVV10, and was relaxed again in each layer's own cell.", "caveat": "r²SCAN+rVV10 makes this slab magnetic, which is probably an artefact of the functional, and an adsorbate that quenches its moments pays for that. The values here are with no spin."}, "molecule": {"formula": "C₄H₁₀S", "smiles": "SCCCC", "R": "butyl"}, "equation": "R–SH → RS* + ½ H₂", "notation": "* marks what is on the face, and a negative energy is downhill from the clean face and the gas. A tilt is from the face's normal, and the thickness runs from the clean face's highest atom to each molecule's highest, both other than H, and is averaged over the cell's molecules. The change of work function is that of the vacuum level over the face, against that under the slab.", "layers": [{"molecules_per_nm²": 5.09, "area_per_molecule_Å²": 19.7, "molecules_in_the_cell": 1, "k_points": "10×10", "energy_of_the_equation_per_molecule_eV": {"rev-vdW-DF2": -1.74, "r²SCAN+rVV10": -1.89, "optB88-vdW": -1.79, "BEEF-vdW": -1.14}, "energy_per_area_in_rev-vdW-DF2_eV_per_nm²": -8.8, "change_of_work_function_eV": {"rev-vdW-DF2": -1.77, "r²SCAN+rVV10": -1.67, "optB88-vdW": -1.73, "BEEF-vdW": -1.56}, "work_function_of_the_clean_slab_eV": {"rev-vdW-DF2": 5.57, "r²SCAN+rVV10": 5.34, "optB88-vdW": 5.59, "BEEF-vdW": 5.48}, "tilt_of_each_tail_degrees": [35], "thickness_Å": 6.4, "gauche_bonds_within_the_cell's_tails": 0, "each_molecule's_bonds_to_the_face_Å": ["S–Pd 2.30, S–Pd 2.30, S–Pd 2.77"], "packings_relaxed_with_the_potential": 51, "DFT's_other_packings_above_it_eV_per_molecule": [0.01, 0.04]}, {"molecules_per_nm²": 4.36, "area_per_molecule_Å²": 22.9, "molecules_in_the_cell": 2, "k_points": "4×9", "energy_of_the_equation_per_molecule_eV": {"rev-vdW-DF2": -1.83, "r²SCAN+rVV10": -2.0, "optB88-vdW": -1.88, "BEEF-vdW": -1.22}, "energy_per_area_in_rev-vdW-DF2_eV_per_nm²": -8.0, "change_of_work_function_eV": {"rev-vdW-DF2": -1.72, "r²SCAN+rVV10": -1.63, "optB88-vdW": -1.68, "BEEF-vdW": -1.52}, "work_function_of_the_clean_slab_eV": {"rev-vdW-DF2": 5.56, "r²SCAN+rVV10": 5.34, "optB88-vdW": 5.58, "BEEF-vdW": 5.47}, "tilt_of_each_tail_degrees": [52, 37], "thickness_Å": 5.6, "gauche_bonds_within_the_cell's_tails": 0, "each_molecule's_bonds_to_the_face_Å": ["S–Pd 2.29, S–Pd 2.30, S–Pd 2.61", "S–Pd 2.29, S–Pd 2.29, S–Pd 2.91"], "packings_relaxed_with_the_potential": 74, "DFT's_other_packings_above_it_eV_per_molecule": [0.02]}, {"molecules_per_nm²": 3.81, "area_per_molecule_Å²": 26.2, "molecules_in_the_cell": 1, "k_points": "9×9", "energy_of_the_equation_per_molecule_eV": {"rev-vdW-DF2": -1.91, "r²SCAN+rVV10": -2.1, "optB88-vdW": -1.96, "BEEF-vdW": -1.32}, "energy_per_area_in_rev-vdW-DF2_eV_per_nm²": -7.3, "change_of_work_function_eV": {"rev-vdW-DF2": -1.61, "r²SCAN+rVV10": -1.53, "optB88-vdW": -1.58, "BEEF-vdW": -1.41}, "work_function_of_the_clean_slab_eV": {"rev-vdW-DF2": 5.61, "r²SCAN+rVV10": 5.35, "optB88-vdW": 5.59, "BEEF-vdW": 5.48}, "tilt_of_each_tail_degrees": [53], "thickness_Å": 5.2, "gauche_bonds_within_the_cell's_tails": 0, "each_molecule's_bonds_to_the_face_Å": ["S–Pd 2.29, S–Pd 2.30, S–Pd 2.67"], "packings_relaxed_with_the_potential": 58, "DFT's_other_packings_above_it_eV_per_molecule": [0.04, 0.1]}], "between_the_densities": {"molecules_per_nm²_with_the_lowest_energy_per_molecule": {"rev-vdW-DF2": 3.81, "r²SCAN+rVV10": 3.81, "optB88-vdW": 3.81, "BEEF-vdW": 3.81}, "one_density_is_within_0.05_eV_of_the_lowest_in_every_method": true, "energy_of_each_added_molecule_eV": {"from 3.81 to 4.36 per nm²": {"rev-vdW-DF2": -1.3, "r²SCAN+rVV10": -1.3, "optB88-vdW": -1.3, "BEEF-vdW": -0.5}, "from 4.36 to 5.09 per nm²": {"rev-vdW-DF2": -1.2, "r²SCAN+rVV10": -1.2, "optB88-vdW": -1.3, "BEEF-vdW": -0.7}}, "note": "An added molecule's energy is a small difference between two layers, which magnifies their errors several times."}, "structure_of_one_layer": {"molecules_per_nm²": 5.09, "cell_Å": [[-4.126, 2.382, 0.0], [-0.0, -4.765, 0.0], [0.0, 0.0, 30.0]], "atoms_Å": ["Pd -1.38 -0.79 1.00 held", "Pd 0.00 -1.59 3.25 held", "Pd -2.73 0.01 5.52", "Pd -1.40 -0.67 7.85", "Pd -2.75 -3.18 1.00 held", "Pd -1.38 -3.97 3.25 held", "Pd -4.13 -2.38 5.50", "Pd -2.73 1.70 7.84", "Pd 0.00 -3.18 1.00 held", "Pd -2.75 -1.59 3.25 held", "Pd -1.40 -2.37 5.52", "Pd -4.13 -0.70 7.71", "S -4.12 -3.46 9.63", "C -4.03 -2.00 10.79", "C -4.12 -2.49 12.23", "C -2.94 -3.35 12.68", "C -3.05 -3.77 14.15", "H -4.85 -1.32 10.53", "H -3.07 -1.49 10.59", "H -4.20 -1.61 12.89", "H -5.06 -3.06 12.37", "H -2.88 -4.24 12.04", "H -2.01 -2.78 12.52", "H -3.05 -2.89 14.82", "H -2.22 -4.43 14.45", "H -3.99 -4.32 14.33"]}, "run_times": ["rev-vdW-DF2 relaxation of a molecule in VASP, with the learned potential PET-MAD-S choosing the steps, 2 runs (15 atoms): 190 to 277 s each on 32 vCPUs (AMD EPYC).", "single points of a molecule in VASP, in rev-vdW-DF2, optB88-vdW, BEEF-vdW (15 atoms): 207 s on 32 vCPUs (Intel Xeon).", "single points of a molecule in VASP, in r²SCAN+rVV10 (15 atoms): 176 s on 32 vCPUs (Intel Xeon).", "rev-vdW-DF2 relaxation of a molecule in VASP, with the learned potential PET-MAD-S choosing the steps (2 atoms): 160 s on 8 vCPUs (AMD EPYC).", "single points of a molecule in VASP, in rev-vdW-DF2, optB88-vdW, BEEF-vdW (2 atoms): 206 s on 8 vCPUs (AMD EPYC).", "single points of a molecule in VASP, in r²SCAN+rVV10 (2 atoms): 183 s on 8 vCPUs (AMD EPYC).", "search over packings with the learned potential PET-MAD-S and D3, 2 runs (26 to 30 atoms): 134 to 162 s each on 16 vCPUs (AMD EPYC).", "rev-vdW-DF2 relaxation in VASP, with the learned potential PET-MAD-S choosing the steps, 14 runs (12 to 30 atoms): 344 to 1,970 s each on 16 vCPUs (AMD EPYC, Intel Xeon).", "single points in VASP, in rev-vdW-DF2, optB88-vdW, BEEF-vdW, 7 runs (12 to 30 atoms): 1,142 to 2,739 s each on 16 vCPUs (AMD EPYC, Intel Xeon).", "single points in VASP, in r²SCAN+rVV10, 6 runs (12 to 56 atoms): 1,447 to 5,605 s each on 32 vCPUs (AMD EPYC, Intel Xeon).", "single points in VASP, in rev-vdW-DF2, with spin, 2 runs (26 to 30 atoms): 853 to 1,488 s each on 16 vCPUs (AMD EPYC).", "search over packings with the learned potential PET-MAD-S and D3 (56 atoms): 315 s on 32 vCPUs (AMD EPYC).", "rev-vdW-DF2 relaxation in VASP, with the learned potential PET-MAD-S choosing the steps, 3 runs (56 atoms): 1,429 to 2,109 s each on 32 vCPUs (AMD EPYC, Intel Xeon).", "single points in VASP, in rev-vdW-DF2, optB88-vdW, BEEF-vdW (56 atoms): 2,566 s on 32 vCPUs (Intel Xeon).", "single points in VASP, in rev-vdW-DF2, with spin (56 atoms): 1,081 s on 32 vCPUs (AMD EPYC)."]}